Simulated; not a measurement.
{"material": "Fm-3m Rb₂PbCl₆(111) on R-3m GeSb₂Te₄(0001)", "family": "junctions of semiconductors and insulators", "design": {"substrate": "GeSb2Te4", "film": "Rb2PbCl6", "fit": 1}, "method": "One abrupt interface between two stoichiometric slabs in vacuum, at 0 K, with the film strained to the substrate. Indices are on the axes of each space group's standard setting. Each crystal was relaxed beforehand in r²SCAN+rVV10 in VASP. The learned potential PET-MAD ranked its faces and endings, and with D3 chose the arrangement, and but for magnetic metals and some other magnets set the film's thinning and inner displacements and each slab's far face, which DFT holds as they are. r²SCAN+rVV10 in our DFT code (PAW, 480 eV, dipole correction) relaxed up to 6 Å on each side of the interface, and the same atoms of each slab alone, for up to three pairs of endings. The values are those of the pair with the highest work of separation less the cost of its two cuts, which is the potential's less what the bare slabs gain in DFT. Band edges are those of the unstrained bulk crystals in HSE06, plus any spin–orbit shift, lined up by the atoms' potentials in each slab's middle, and followed to the interface along any field there. The spin–orbit shifts of GeSb₂Te₄ and Rb₂PbCl₆ are HSE06's own, on that build. They're how far the whole zone's edges move, against the mean potential, when the coupling is turned on.", "check_against_measurements": {"summary": "The valence offsets were compared with published measurements on 103 pairs, whatever face was measured, and the conduction offsets on 40, many of them derived from measured gaps. They were 0.91 and 0.93 eV off (root mean square). Half of the valence offsets were within 0.38 eV, but 19 missed by over 1 eV, and the worst by 3.9 eV. Sorted afterwards, those with a face that is said to be made neutral by a partly filled plane, or with a warning of a field, did no better than predicting no change, and those with a gap of over 6 eV were about 1.2 eV off. The work and the dipole are unchecked. About a fifth of the library was added after this comparison: most of its magnets, ordered alloys and semimetals, every crystal of over 24 atoms, and those with Pr, Nd or a noble gas.", "properties": {"valence offset": {"bar": "missed, with a mean error in a change of 0.92 eV, against a bar of 0.35 and 1.76 for predicting no change", "least_change_taken_as_resolved": "0.95 eV"}, "conduction offset": {"bar": "missed, with a mean error in a change of 0.70 eV, against a bar of 0.35 and 1.42 for predicting no change", "least_change_taken_as_resolved": "0.95 eV"}}}, "known_limit": "Our DFT code often warns that a k-mesh, which is shifted off Γ, lacks the crystal's symmetry. For 107 bulk crystals with that warning, the HSE06 gaps were within 0.1 eV of VASP's. Its effect on the slabs is untested.", "warnings": ["GeSb₂Te₄ is a small ordered cell, which stands for a crystal whose mixed atoms are usually disordered. Its gap and band edges may differ from a random one's by a few tenths of an eV.", "Nothing tests how far the two crystals would react in time, or whether this interface could be grown. Other faces, endings or oxygen contents can give very different values."], "caution": "Some of these results are doubtful; see the notes after them.", "substrate": {"formula": "GeSb2Te4", "space_group": "R-3m", "lattice_lengths_A": [4.26, 4.26, 41.25], "face": "(0001)", "cells_in_the_ending": 1, "outer_planes_before_relaxing": "Te, Sb at 1.7 Å", "on_the_relaxed_bare_face": "each element's outermost atom lies at a depth of 0.0 Å for Te, 1.7 Å for Sb and 5.4 Å for Ge", "hse06_gap_eV": 0.12, "r2scan_rvv10_gap_without_spin_orbit_coupling_eV": 0.31, "spin_orbit_coupling_included": true, "bare_ionisation_energy_eV": 4.57, "bare_electron_affinity_eV": 4.44}, "film": {"formula": "Rb2PbCl6", "space_group": "Fm-3m", "lattice_lengths_A": [10.141, 10.141, 10.141], "face": "(111)", "cells_in_the_ending": 1, "outer_planes_before_relaxing": "RbCl₃, Pb at 1.5 Å, RbCl₃ at 2.9 Å", "on_the_relaxed_bare_face": "each element's outermost atom lies at a depth of 0.0 Å for Cl, 0.3 Å for Rb and 1.4 Å for Pb", "note": "The lattice lengths are the unstrained crystal's, and the bare levels the strained film's.", "hse06_gap_eV": 2.29, "r2scan_rvv10_gap_without_spin_orbit_coupling_eV": 1.46, "spin_orbit_coupling_included": true, "bare_ionisation_energy_eV": 7.91, "bare_electron_affinity_eV": 5.62}, "fit": "1 cell of Rb₂PbCl₆(111) on 3 of GeSb₂Te₄(0001), with [1-10] along [10-10], in 47.1 Å² and 78 atoms; the film is strained by +2.9% and +2.9% in the plane and −1.6% along its normal", "values": {"valence_offset_eV": -2.37, "conduction_offset_eV": -0.21, "work_of_separation_J_per_m2": 0.25, "shortest_distance_across_A": 3.69, "interface_dipole_eV": 0.97, "alignment": "a broken gap (type III), with the lower conduction edge in Rb₂PbCl₆ and the higher valence edge in GeSb₂Te₄"}, "standard_errors": {"valence_offset_eV": 0.2, "conduction_offset_eV": 0.2, "interface_dipole_eV": 0.2}, "definitions": {"valence_offset_eV": "The film's valence edge less the substrate's.", "conduction_offset_eV": "The film's conduction edge less the substrate's.", "work_of_separation_J_per_m2": "The energy to part the interface into two relaxed slabs, with the film still strained.", "shortest_distance_across_A": "The shortest distance between an atom of the substrate and one of the film.", "interface_dipole_eV": "How far joining raises the film's levels against the substrate's, from where a common vacuum level puts them.", "standard_errors": "Rough allowances for tied endings, a field in a slab, charge in r²SCAN's bands or a semimetal's gap on the k-mesh. They aren't statistical, and leave out the method's own error."}, "search": ["the learned potential PET-MAD, with D3's dispersion, relaxed 32 placings, and has a work of separation of 0.29 J/m² for this one", "GeSb₂Te₄ ends, before relaxing and in one cell of its face, in Te, Sb at 1.7 Å", "Rb₂PbCl₆ ends, before relaxing and in one cell of its face, in RbCl₃, Pb at 1.5 Å, RbCl₃ at 2.9 Å"], "other_endings": [], "bonding": "shortest distance across 3.69 Å (Rb–Te, the film's atom first); contacts within 1.17 times their covalent radii and 0.7 Å of both atoms' shortest: Rb–Te 2.1 per nm² at 3.69 Å", "structure": {"cell_A": [[0.0, 7.378, 0.0], [-6.39, -3.689, 0.0], [0.0, 0.0, 61.44]], "symbols": "Te Sb Te Ge Te Sb Te Te Sb Te Ge Te Sb Te Te Sb Te Ge Te Sb Te Te Sb Te Ge Te Sb Te Te Sb Te Ge Te Sb Te Te Sb Te Ge Te Sb Te Rb Cl Cl Cl Pb Cl Cl Cl Rb Rb Cl Cl Cl Pb Cl Cl Cl Rb Rb Cl Cl Cl Pb Cl Cl Cl Rb Rb Cl Cl Cl Pb Cl Cl Cl Rb", "substrate_atoms": 42, "positions_from_the_learned_potential_A": [[-4.26, 2.46, 6.77], [-2.12, 1.23, 8.47], [-4.26, 0.0, 10.48], [-4.26, 2.46, 12.14], [-2.13, 1.23, 13.83], [-2.13, 3.69, 15.83], [-4.26, 2.46, 17.53], [-2.13, 1.23, 20.49], [-4.26, 0.0, 22.19], [-4.26, 2.46, 24.2], [-2.13, 1.23, 25.89], [-2.13, 3.69, 27.51], [-4.29, 2.47, 29.56], [-2.13, 1.24, 31.21], [-6.39, -1.23, 6.77], [-4.25, 4.92, 8.47], [-6.39, -3.69, 10.48], [-6.39, -1.23, 12.14], [-4.26, 4.92, 13.83], [-4.26, -0.0, 15.83], [-6.39, -1.23, 17.53], [-4.26, -2.46, 20.49], [-6.39, -3.69, 22.19], [-6.39, -1.23, 24.2], [-4.26, -2.46, 25.89], [-4.27, 0.01, 27.52], [-6.37, -1.21, 29.55], [-4.27, -2.46, 31.27], [-2.13, 6.15, 6.77], [-6.38, 1.23, 8.47], [-2.13, 3.69, 10.48], [-2.13, 6.15, 12.14], [-0.0, 4.92, 13.83], [-0.0, 7.38, 15.83], [-2.13, 6.15, 17.53], [-0.0, 4.92, 20.49], [-2.13, 3.69, 22.19], [-2.13, -1.23, 24.2], [-0.0, 4.92, 25.89], [-0.01, -0.0, 27.52], [-2.13, 6.12, 29.56], [-0.01, 4.92, 31.25], [-4.31, -2.47, 54.33], [-1.11, -0.62, 54.67], [-1.12, 3.08, 54.67], [-4.32, 1.22, 54.67], [-0.05, 4.91, 53.28], [-5.41, -0.56, 51.76], [-5.41, 3.01, 51.77], [-2.11, 4.92, 51.77], [-2.18, 1.23, 51.76], [-0.06, 4.91, 48.85], [-3.23, 3.03, 48.88], [-3.23, -0.59, 48.88], [-0.09, 1.22, 48.88], [-2.18, 1.22, 47.43], [-1.14, -0.59, 45.99], [-1.13, 3.03, 45.99], [-4.27, 1.22, 45.98], [-4.31, -2.47, 46.01], [-2.19, 1.22, 43.09], [-5.36, -0.66, 43.12], [-5.36, 3.1, 43.12], [-2.22, 4.91, 43.12], [-4.31, -2.47, 41.67], [-3.27, 3.1, 40.22], [-3.26, -0.66, 40.22], [-0.01, 1.22, 40.22], [-0.05, 4.91, 40.25], [-4.31, -2.45, 37.4], [-1.24, 6.62, 37.31], [-0.91, 3.05, 37.32], [-4.38, 1.44, 37.32], [-0.04, 4.93, 35.8], [-5.16, -0.49, 34.37], [-5.57, 3.2, 34.36], [-2.16, 4.69, 34.35], [-2.18, 1.25, 34.9]], "relaxed_positions_A": [[-4.26, 2.46, 6.77], [-2.12, 1.23, 8.47], [-4.26, 0.0, 10.48], [-4.26, 2.46, 12.14], [-2.13, 1.23, 13.83], [-2.13, 3.69, 15.83], [-4.26, 2.46, 17.53], [-2.13, 1.23, 20.49], [-4.26, 0.0, 22.19], [-4.26, 2.46, 24.2], [-2.13, 1.23, 25.89], [-2.13, 3.69, 27.55], [-4.3, 2.47, 29.58], [-2.13, 1.23, 31.22], [-6.39, -1.23, 6.77], [-4.25, 4.92, 8.47], [-6.39, -3.69, 10.48], [-6.39, -1.23, 12.14], [-4.26, 4.92, 13.83], [-4.26, 0.0, 15.83], [-6.39, -1.23, 17.53], [-4.26, -2.46, 20.49], [-6.39, -3.69, 22.19], [-6.39, -1.23, 24.2], [-4.26, -2.46, 25.89], [-4.26, 0.01, 27.55], [-6.36, -1.21, 29.58], [-4.27, -2.46, 31.29], [-2.13, 6.15, 6.77], [-6.38, 1.23, 8.47], [-2.13, 3.69, 10.48], [-2.13, 6.15, 12.14], [0.0, 4.92, 13.83], [0.0, 7.38, 15.83], [-2.13, 6.15, 17.53], [0.0, 4.92, 20.49], [-2.13, 3.69, 22.19], [-2.13, -1.23, 24.2], [0.0, 4.92, 25.89], [-0.01, -0.0, 27.54], [-2.13, 6.11, 29.58], [-0.0, 4.92, 31.27], [-4.31, -2.45, 54.29], [-1.1, -0.61, 54.63], [-1.11, 3.09, 54.63], [-4.31, 1.23, 54.63], [-0.04, 4.93, 53.24], [-5.41, -0.55, 51.72], [-5.4, 3.02, 51.73], [-2.11, 4.93, 51.73], [-2.17, 1.24, 51.72], [-0.05, 4.92, 48.81], [-3.22, 3.04, 48.84], [-3.22, -0.58, 48.84], [-0.09, 1.23, 48.84], [-2.18, 1.23, 47.39], [-1.13, -0.58, 45.95], [-1.13, 3.04, 45.95], [-4.27, 1.24, 45.94], [-4.31, -2.46, 45.97], [-2.18, 1.23, 43.05], [-5.35, -0.64, 43.08], [-5.35, 3.11, 43.08], [-2.22, 4.92, 43.08], [-4.31, -2.46, 41.63], [-3.26, 3.11, 40.18], [-3.26, -0.65, 40.18], [-0.01, 1.24, 40.18], [-0.05, 4.92, 40.21], [-4.31, -2.45, 37.35], [-1.23, 6.62, 37.32], [-0.92, 3.06, 37.32], [-4.38, 1.42, 37.32], [-0.04, 4.93, 35.79], [-5.17, -0.51, 34.37], [-5.55, 3.2, 34.37], [-2.17, 4.71, 34.36], [-2.18, 1.25, 34.92]], "largest_force_eV_per_A": 0.023}, "notes_on_the_results": {"warnings": ["Spin–orbit coupling may close or invert GeSb₂Te₄'s gap, so its edges may be out by a few tenths of an eV.", "In r²SCAN's narrower gaps the two crystals' bands overlap, so charge that passes between them may make the offsets too small.", "The comparison with measurements had no search of the whole zone, and took every spin–orbit shift from r²SCAN, so it doesn't test how the edges of GeSb₂Te₄ and Rb₂PbCl₆ are found here."]}, "run_times": ["structure search with the learned potential PET-MAD and D3 (78 atoms): 125 s on 16 vCPUs (AMD EPYC).", "r²SCAN+rVV10 potentials and edges of a bulk crystal in our DFT code, 2 runs (7 to 9 atoms): 5 to 18 s each on 16 vCPUs (AMD EPYC, Intel Xeon).", "HSE06 band edges of a bulk crystal in our DFT code, 2 runs (7 to 9 atoms): 6 to 31 s each on 16 vCPUs (AMD EPYC).", "r²SCAN+rVV10 relaxation of a slab in our DFT code, 3 runs (36 to 78 atoms): 145 to 759 s each on 16 vCPUs (AMD EPYC, Intel Xeon).", "r²SCAN+rVV10 single point of a slab in our DFT code, 3 runs (36 to 78 atoms): 33 to 180 s each on 16 vCPUs (AMD EPYC, Intel Xeon).", "HSE06 band edges of GeSb₂Te₄, at listed points and over the zone, in our DFT code (7 atoms): 35 s on 16 vCPUs (Intel Xeon).", "HSE06 band edges of GeSb₂Te₄ over the zone, without and with spin–orbit coupling, each started from r²SCAN, in our DFT code (7 atoms): 131 s on 16 vCPUs (Intel Xeon).", "HSE06 band edges of Rb₂PbCl₆, at listed points and over the zone, in our DFT code (9 atoms): 14 s on 16 vCPUs (AMD EPYC).", "HSE06 band edges of Rb₂PbCl₆ over the zone, without and with spin–orbit coupling, each started from r²SCAN, in our DFT code (9 atoms): 57 s on 16 vCPUs (Intel Xeon)."]}